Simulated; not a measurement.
{"property": "nucleation of a metal on a surface: a small cluster, flat against heaped", "metal": "Al", "atoms": 6, "substrate": "bare α-Al₂O₃(0001)", "series": ["Al clusters on bare α-Al₂O₃(0001), by the number of atoms", "Clusters of 6 atoms on bare α-Al₂O₃(0001), by the metal", "Clusters of 6 Al atoms, by the substrate"], "slab": "The slab was cut from the bulk crystal, with 4 Al–O₃–Al layers, of which the lowest is held. Its back is bare and relaxed. Its cell has 140 atoms.", "method": "Plane-wave PAW DFT, with a dipole correction, a 2×2 k-mesh and 0.03 eV of Gaussian smearing, from which the energies are extrapolated to none. r²SCAN+rVV10 (cutoff 570 eV) chose the structures. PBEsol (510 eV) and rev-vdW-DF2 (510 eV) relaxed those again wherever they give a value, with no wider search. All are on r²SCAN+rVV10's lattice. HSE06+D3(BJ) (510 eV) gives single points on r²SCAN+rVV10's structures. In the DFT code each final energy had a search for lower electronic states with collinear spins, which doesn't try every magnetic order. There is no spin–orbit, zero-point or thermal term, and no vibrations were calculated. The free atom is in each method's lowest state, which needn't be the real atom's.", "search": "The learned potentials PET-MAD-S v1.6.0 and PET-OMat-S v1.0.0 (with D3) and a third one relaxed 510 random, grown and altered starts, and any that split or came within 4.3 Å of its periodic image was dropped. r²SCAN+rVV10 at 450 eV on a 1×1 k-mesh shifted off Γ began to relax 22 of their low structures, and went on with 6, of which 2 had the full settings. A potential also chose some of the relaxations' steps, but every structure here ends on DFT's own forces (at most 0.06 eV/Å, or 0.08 in the other relaxed methods).", "definitions": "A cluster is heaped if an atom sits on top of others, or stands over 1.2 Å above one and clearly further from the slab, so an upright one counts. Any other is called flat, and can be tilted, puckered or even three-dimensional. Either may be a saddle. One under which a bond of the slab has parted counts apart, as reacted. Reactions, alloying and defects weren't searched for. But for their difference, the energies are of the lower of flat and heaped, and a positive binding is a gain.", "known_errors": "This method missed our own marks against measurements. In r²SCAN+rVV10, dimers' binding on metals had a median error of 47% (0.09 eV; always guessing the measured median gives 34%), too strong in 6 of 14, with the right sign in 10 of 11 changes over 0.1 eV. Lone atoms' binding, nearly all on metals, had a median error of 26% (0.53 eV; always guessing the measured median gives 15%), too strong in 21 of 26, with the right sign in 48 of 62 changes over 0.1 eV. Whether the flat cluster of six is the lower gave the observed wetting in 50 of 59 pairs, and wrongly said 'wets' in 9 and 'does not wet' in 0, while guessing that metals alone are wetted gets 50. No nitride, silica or passivated face was among these. A search of twice the effort from another seed, on 25 random pairs of this sort, ended over 0.1 eV lower for 8 of 129 structures and as much higher for 1 (by at most 1.2 eV, or 11% of that one's binding against free atoms). It found 6 forms that the first hadn't, and missed 3. With a denser mesh (and a metal one layer thicker) or a wider sheet, the binding per atom of 12 clusters of four against free atoms moved by at most 0.09 eV (2%). Heaped less flat moved by at most 0.11 eV (10% of its mean size), but for one case whose new search missed the lowest heap, by 2.0 eV.", "note": "Its flat form's atoms differ in height by 1.8 Å, so that form isn't a level layer.", "energies_eV": {"heaped less flat, for the whole cluster (positive if flat is lower)": {"r²SCAN+rVV10": -0.33, "HSE06+D3(BJ)": -0.69}, "binding per atom, against lone adatoms": {"r²SCAN+rVV10": 0.4, "PBEsol": 0.58, "rev-vdW-DF2": 0.39, "HSE06+D3(BJ)": 0.59}, "binding of the last atom, against a lone adatom": {"r²SCAN+rVV10": 0.37, "PBEsol": 0.76, "rev-vdW-DF2": 0.47}, "energy per atom over the bulk metal": {"r²SCAN+rVV10": 0.45, "PBEsol": 0.49, "rev-vdW-DF2": 0.33}, "binding per atom, against free atoms": {"r²SCAN+rVV10": 3.29, "PBEsol": 3.32, "rev-vdW-DF2": 3.02, "HSE06+D3(BJ)": 3.31}, "binding against two clusters, of 4 and 2 atoms": {"r²SCAN+rVV10": 1.49, "PBEsol": 1.53, "rev-vdW-DF2": 1.16, "HSE06+D3(BJ)": 1.52}, "binding against two clusters, of 3 and 3 atoms": {"r²SCAN+rVV10": 1.18, "PBEsol": 1.65, "rev-vdW-DF2": 1.22}}, "agreement_on_the_sign": {"heaped less flat, for the whole cluster (positive if flat is lower)": "all 2 methods agree", "binding per atom, against lone adatoms": "all 4 methods agree"}, "changes_of_form": ["In PBEsol the flat cluster became heaped.", "In rev-vdW-DF2 the flat cluster became heaped."], "structures_in_r²SCAN+rVV10": {"surface_cell_ang": [[12.58, 0.0], [-6.29, 10.89]], "flat": {"shape": "three-dimensional", "raised_atoms": 0, "distances_between_neighbours_ang": [2.59, 2.6, 2.69, 2.79, 2.79, 2.92, 2.98, 3.0, 3.16], "each_atom's_nearest_in_the_slab_ang": ["Al 2.62", "Al 2.61", "Al 2.65", "O 1.89, O 1.95, O 1.95", "O 1.94, O 1.97", "O 1.88, O 1.88, O 1.92"], "heights_over_the_clean_slab's_highest_atom_but_H_ang": [2.85, 2.88, 2.81, 1.14, 1.29, 1.09], "largest_move_of_a_slab_atom_but_H_ang": 0.57, "atoms'_Hirshfeld_moments_muB": [0.5, 0.5, -0.4, -0.1, 0.0, 0.0], "moment_of_the_cell_muB": 0.0, "highest_filled_and_lowest_empty_level_on_the_mesh_from_the_vacuum_eV": [-4.58, -3.75], "binding_within_the_cluster_lifted_off_and_frozen_eV": 10.78, "binding_of_that_frozen_cluster_to_the_slab_eV": 8.62, "distance_to_its_periodic_image_ang": 8.1, "atoms_from_its_middle_ang": ["Al 0.32 1.52 0.84", "Al -1.61 -0.50 0.87", "Al 0.93 -1.01 0.80", "Al -0.89 -2.55 -0.87", "Al 2.92 0.64 -0.72", "Al -1.68 1.89 -0.92"], "nearest_slab_atoms_ang": ["O -2.90 1.07 -2.09", "O -0.41 1.53 -2.26", "O 0.48 -3.08 -2.07", "O -2.01 3.41 -2.05", "O 2.47 1.92 -2.11", "O -1.18 -1.20 -2.25", "O -1.99 -3.54 -2.14", "O 4.05 -0.01 -2.21", "O 1.59 -0.45 -2.22", "Al 5.38 1.03 -1.45", "Al -2.76 -0.63 -1.47", "Al 0.93 2.57 -1.47", "Al 1.85 -2.05 -1.45", "Al -1.75 1.99 -3.57", "Al -0.92 -2.62 -3.55", "Al 2.70 0.46 -3.50", "Al -1.78 -5.25 -1.51", "O 5.14 2.59 -2.19", "Al 0.03 -0.07 -3.06", "Al -3.56 4.18 -2.54"]}, "heaped": {"shape": "three-dimensional", "raised_atoms": 1, "distances_between_neighbours_ang": [2.48, 2.49, 2.51, 2.65, 2.76, 2.81, 2.88, 2.92, 3.01, 3.15], "each_atom's_nearest_in_the_slab_ang": ["Al 2.62", "O 1.91, O 1.92, O 1.93", "Al 4.99", "Al 2.63", "O 1.89, O 1.93, O 1.94", "Al 2.59"], "heights_over_the_clean_slab's_highest_atom_but_H_ang": [2.94, 1.12, 4.8, 2.94, 1.12, 3.02], "largest_move_of_a_slab_atom_but_H_ang": 0.64, "atoms'_Hirshfeld_moments_muB": [0.0, 0.0, 0.0, 0.0, 0.0, 0.0], "moment_of_the_cell_muB": 0.0, "highest_filled_and_lowest_empty_level_on_the_mesh_from_the_vacuum_eV": [-4.57, -3.41], "binding_within_the_cluster_lifted_off_and_frozen_eV": 10.7, "binding_of_that_frozen_cluster_to_the_slab_eV": 9.02, "distance_to_its_periodic_image_ang": 8.3, "atoms_from_its_middle_ang": ["Al 0.31 1.86 0.28", "Al -1.27 -2.07 -1.54", "Al -0.32 0.35 2.15", "Al -1.86 -0.23 0.28", "Al 2.19 0.97 -1.53", "Al 0.95 -0.87 0.36"], "nearest_slab_atoms_ang": ["O 1.97 2.39 -2.77", "O -2.38 -3.03 -2.76", "O 0.08 -2.59 -2.79", "O 1.18 0.01 -2.87", "O -1.54 -0.68 -2.85", "O 3.62 0.50 -2.76", "Al 1.47 -1.66 -2.06", "Al 0.36 3.08 -2.03", "Al -3.09 0.04 -2.03", "Al -1.29 -2.05 -4.18", "Al 2.23 0.97 -4.18", "Al -2.27 -4.74 -3.24", "Al 5.04 1.48 -3.22", "O -0.74 2.02 -2.89"]}}, "states_in_HSE06+D3(BJ)": {"flat": {"moment_of_the_cell_muB": 0.0, "highest_filled_and_lowest_empty_level_on_the_mesh_from_the_vacuum_eV": [-4.7, -3.61]}, "heaped": {"moment_of_the_cell_muB": 0.0, "highest_filled_and_lowest_empty_level_on_the_mesh_from_the_vacuum_eV": [-4.77, -3.2]}, "clean slab": {"band_edges_from_the_vacuum_on_a_3x3_mesh_through_Gamma_eV": [-7.36, -1.19]}, "D3's_part_of_heaped_less_flat_which_can_jump_with_coordination_eV": 0.27}, "lone_adatom": {"binding_against_the_free_atom_eV": {"r²SCAN+rVV10": 2.89, "PBEsol": 2.74, "rev-vdW-DF2": 2.62, "HSE06+D3(BJ)": 2.71}, "in_r²SCAN+rVV10": {"each_atom's_nearest_in_the_slab_ang": ["O 1.91, O 1.94, O 1.94"], "heights_over_the_clean_slab's_highest_atom_but_H_ang": [1.12], "largest_move_of_a_slab_atom_but_H_ang": 0.57, "bader_charge_e": 1.33, "atoms'_Hirshfeld_moments_muB": [-0.1], "moment_of_the_cell_muB": 1.0, "highest_filled_and_lowest_empty_level_on_the_mesh_from_the_vacuum_eV": [-4.28, -2.57]}}, "free_atom's_unpaired_electrons": {"r²SCAN+rVV10": 1.0, "PBEsol": 1.0, "rev-vdW-DF2": 1.0, "HSE06+D3(BJ)": 1.0}, "bulk_metal_cohesive_energy_eV": {"r²SCAN+rVV10": 3.74, "PBEsol": 3.81, "rev-vdW-DF2": 3.35}, "clean_slab_in_r²SCAN+rVV10": {"band_edges_from_the_vacuum_on_a_3x3_mesh_through_Gamma_eV": [-6.64, -1.28]}, "other_runs": "Those of the lone adatom, the clean slab and the other references are in this pair's record of two atoms, and each smaller cluster's in its own.", "run_times": ["relaxations with a learned potential, and not DFT, 5 runs (146 atoms): 2 to 47 s each on one shared H100.", "search for a cluster's structures on the learned potential PET-MAD-S v1.6.0 (146 atoms): 765 s on 8 vCPUs (AMD EPYC).", "search for a cluster's structures on the learned potential PET-OMat-S v1.0.0 (146 atoms): 869 s on 8 vCPUs (AMD EPYC).", "r²SCAN+rVV10 points of a first look at a cluster, in the DFT code, 9 runs (146 atoms): 84 to 225 s each on 8 vCPUs (AMD EPYC, Intel Xeon).", "r²SCAN+rVV10 points of a first look at a cluster (first steps chosen on PET-MAD-S v1.6.0, corrected to them), in the DFT code, 6 runs (146 atoms): 135 to 293 s each on 8 vCPUs (AMD EPYC, Intel Xeon).", "r²SCAN+rVV10 points of a first look at a cluster (first steps chosen on PET-OMat-S v1.0.0, corrected to them), in the DFT code, 7 runs (146 atoms): 96 to 247 s each on 8 vCPUs (AMD EPYC).", "r²SCAN+rVV10 points that relax a cluster (first steps chosen on PET-OMat-S v1.0.0, corrected to them), in the DFT code, 3 runs (146 atoms): 217 to 650 s each on 8 vCPUs (AMD EPYC, Intel Xeon).", "r²SCAN+rVV10 points that relax a cluster, in the DFT code, 2 runs (146 atoms): 35 to 173 s each on 8 vCPUs (AMD EPYC).", "r²SCAN+rVV10 points that relax a cluster (first steps chosen on PET-MAD-S v1.6.0, corrected to them), in the DFT code (146 atoms): 98 s on 8 vCPUs (AMD EPYC).", "r²SCAN+rVV10 points that relax a cluster, with the search for lower states (first steps chosen on PET-OMat-S v1.0.0, corrected to them), in the DFT code (146 atoms): 1,612 s on 16 vCPUs (Intel Xeon).", "r²SCAN+rVV10 points that relax a cluster, with the search for lower states, in the DFT code (146 atoms): 279 s on 16 vCPUs (AMD EPYC).", "PBEsol points that relax a cluster, with the search for lower states (first steps chosen on PET-OMat-S v1.0.0, corrected to them), in the DFT code (146 atoms): 507 s on 16 vCPUs (Intel Xeon).", "rev-vdW-DF2 points that relax a cluster, with the search for lower states (first steps chosen on PET-OMat-S v1.0.0, corrected to them), in the DFT code (146 atoms): 362 s on 16 vCPUs (AMD EPYC).", "HSE06+D3(BJ) single point of a cluster on its slab, with the search for lower states, in the DFT code, 2 runs (146 atoms): 1,806 to 2,309 s each on 32 vCPUs (Intel Xeon).", "r²SCAN+rVV10 single points of a cluster lifted off its slab, with the search for lower states, in the DFT code, 2 runs (6 atoms): 170 to 397 s each on 8 vCPUs (AMD EPYC 9755).", "PBEsol points that relax a cluster, with the search for lower states, in the DFT code (146 atoms): 136 s on 16 vCPUs (AMD EPYC).", "rev-vdW-DF2 points that relax a cluster, with the search for lower states, in the DFT code (146 atoms): 920 s on 16 vCPUs (Intel Xeon)."]}